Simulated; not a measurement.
{"material": "amorphous Al₄₀Si₃₃Sc₂₇ oxide", "family": "silicate, aluminate and oxynitride glasses", "design": {"Al": 40, "Mg": 0, "Sr": 0, "La": 0, "Y": 0, "Sc": 27, "Ta": 0, "Ti": 0, "nitrogen": 0}, "nominal_atomic_percent": {"Al": 15.01, "Si": 12.38, "Sc": 10.13, "O": 62.48}, "method": "One small cell of this glass, which a learned potential quenched from the melt. r²SCAN in the DFT code relaxed the atoms without spin, in a cell whose volume the potential had set, and HSE06 was run on the result. A gap lies between a cell's highest filled and lowest empty levels at Γ, so tail and defect states count. The formation energy is from the elements' crystals and O₂ and N₂ molecules, with no correction. The quench is many orders of magnitude faster than any real melt's, and the glass has no hydrogen or pores, so a deposited film may be denser or lighter. This composition may crystallise or unmix when it is really melted.", "check_against_measurements": "None of these values has been checked against measurements.", "atoms_in_the_cell": {"Al": 12, "O": 50, "Sc": 8, "Si": 10}, "shows_crystalline_order": false, "formation_energy_ev_per_atom": -3.185, "r2scan_gap_ev": 4.199, "hse06_gap_ev": 5.494, "relaxation": {"converged": true, "steps": 9, "energy_change_ev": -0.11, "largest_force_left_ev_per_angstrom": 0.021}, "structure_from_the_learned_potential": {"cubic_cell_side_angstrom": 10.057, "positions_angstrom": {"Al": [[1.578, 2.508, 7.073], [1.802, 0.972, 0.051], [3.628, 3.382, 8.529], [0.555, 8.625, 9.515], [7.69, 8.876, 7.646], [4.71, 10.048, 1.818], [9.361, 7.352, 2.248], [7.257, 2.353, 1.309], [8.611, 3.572, 8.303], [4.832, 0.999, 4.872], [4.103, 2.458, 1.584], [4.972, 7.028, 2.239]], "O": [[3.293, 0.975, 1.035], [0.776, 7.188, 3.114], [0.861, 2.371, 0.543], [8.949, 1.714, 4.838], [2.35, 5.291, 3.978], [3.928, 0.225, 6.206], [7.263, 3.894, 2.12], [1.475, 1.511, 5.572], [2.014, 4.378, 9.178], [5.641, 8.616, 2.584], [7.498, 4.588, 4.662], [8.015, 6.452, 2.926], [4.084, 3.651, 0.337], [4.975, 2.07, 8.39], [6.527, 0.542, 4.716], [0.436, 9.895, 0.83], [2.08, 9.524, 9.142], [5.139, 5.835, 6.082], [9.469, 4.495, 9.727], [0.703, 3.247, 3.687], [5.545, 5.66, 3.17], [4.486, 7.739, 8.107], [10.057, 2.988, 7.539], [7.494, 8.105, 5.996], [5.178, 2.731, 4.985], [8.528, 1.368, 1.917], [3.216, 6.705, 1.971], [2.48, 1.814, 8.497], [9.865, 6.401, 6.596], [5.199, 6.713, 0.484], [9.262, 8.739, 8.353], [7.92, 5.17, 7.829], [7.334, 2.706, 7.169], [6.747, 0.251, 7.963], [3.035, 3.51, 6.718], [3.142, 7.87, 4.207], [3.93, 0.404, 3.499], [7.447, 2.477, 9.56], [6.986, 7.703, 8.838], [5.004, 9.305, 0.018], [1.148, 7.108, 8.626], [9.644, 7.382, 0.548], [1.373, 8.586, 6.241], [8.786, 8.989, 2.748], [5.679, 1.587, 1.699], [4.272, 5.179, 8.438], [0.696, 0.588, 3.314], [1.403, 4.689, 1.555], [2.653, 6.371, 6.673], [3.291, 3.26, 2.936]], "Sc": [[9.132, 6.486, 8.864], [7.892, 6.046, 6.092], [3.801, 0.113, 8.232], [7.236, 2.536, 5.166], [7.124, 8.887, 4.077], [3.376, 5.487, 0.22], [4.043, 4.34, 5.173], [2.429, 9.608, 4.913]], "Si": [[9.61, 0.236, 2.147], [7.094, 5.109, 3.141], [1.226, 7.162, 6.962], [2.298, 6.85, 3.347], [4.164, 6.315, 7.279], [0.394, 1.813, 4.392], [6.565, 1.811, 8.303], [5.504, 7.882, 9.446], [0.848, 3.911, 0.149], [1.89, 4.046, 2.982]]}}, "structure_relaxed_by_dft": {"cubic_cell_side_angstrom": 10.057, "positions_angstrom": {"Al": [[1.567, 2.501, 7.069], [1.788, 0.965, 0.065], [3.627, 3.374, 8.525], [0.534, 8.632, 9.529], [7.698, 8.871, 7.631], [4.713, 10.044, 1.828], [9.368, 7.365, 2.265], [7.235, 2.372, 1.29], [8.604, 3.585, 8.283], [4.829, 0.98, 4.875], [4.068, 2.45, 1.601], [4.999, 7.019, 2.22]], "O": [[3.286, 0.96, 1.045], [0.801, 7.228, 3.104], [0.867, 2.383, 0.542], [8.96, 1.746, 4.854], [2.333, 5.299, 3.969], [3.925, 0.221, 6.219], [7.287, 3.913, 2.106], [1.481, 1.532, 5.544], [2.002, 4.376, 9.149], [5.653, 8.609, 2.59], [7.513, 4.565, 4.668], [8.058, 6.449, 2.996], [4.061, 3.638, 0.349], [4.969, 2.049, 8.385], [6.53, 0.519, 4.739], [0.4, 9.908, 0.824], [2.075, 9.521, 9.162], [5.058, 5.755, 6.061], [9.456, 4.498, 9.721], [0.668, 3.279, 3.669], [5.589, 5.673, 3.162], [4.485, 7.702, 8.089], [10.054, 2.967, 7.561], [7.522, 8.072, 5.975], [5.185, 2.71, 4.969], [8.492, 1.373, 1.908], [3.238, 6.724, 1.982], [2.477, 1.811, 8.505], [9.92, 6.442, 6.597], [5.207, 6.703, 0.469], [9.268, 8.722, 8.334], [7.95, 5.195, 7.776], [7.318, 2.717, 7.152], [6.759, 0.256, 7.923], [3.025, 3.51, 6.713], [3.136, 7.868, 4.252], [3.938, 0.386, 3.502], [7.434, 2.476, 9.54], [6.987, 7.705, 8.82], [4.997, 9.293, 10.053], [1.139, 7.105, 8.675], [9.623, 7.383, 0.562], [1.419, 8.641, 6.341], [8.784, 9.003, 2.767], [5.659, 1.607, 1.701], [4.271, 5.157, 8.461], [0.676, 0.63, 3.287], [1.437, 4.7, 1.52], [2.63, 6.363, 6.702], [3.261, 3.248, 2.957]], "Sc": [[9.121, 6.495, 8.872], [8.038, 6.047, 6.028], [3.793, 0.121, 8.256], [7.241, 2.53, 5.162], [7.14, 8.891, 4.085], [3.338, 5.473, 0.227], [4.017, 4.288, 5.145], [2.436, 9.599, 4.963]], "Si": [[9.586, 0.259, 2.142], [7.124, 5.107, 3.154], [1.255, 7.198, 7.02], [2.317, 6.863, 3.358], [4.141, 6.269, 7.281], [0.391, 1.834, 4.379], [6.563, 1.809, 8.277], [5.501, 7.865, 9.422], [0.842, 3.91, 0.12], [1.87, 4.061, 2.968]]}}, "run_times": ["a learned potential's quench at 7 K/ps in LAMMPS, 4 melts to a run, 4 runs (397 to 400 atoms): 3,647 to 4,753 s each on 4 vCPUs (AMD EPYC).", "a learned potential's quench of 6 small cells in LAMMPS (80 atoms): 310 s on 4 vCPUs (AMD EPYC).", "r²SCAN relaxation, 6 runs (80 atoms): 17 to 115 s each on 16 vCPUs (AMD EPYC, Intel Xeon).", "r²SCAN single point, 6 runs (80 atoms): 6 to 14 s each on 16 vCPUs (AMD EPYC, Intel Xeon).", "HSE06 single point, 6 runs (80 atoms): 16 to 24 s each on 16 vCPUs (AMD EPYC)."]}